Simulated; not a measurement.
{"series": "Core-level shifts of the host's atoms around a guest on a site of O next to Y on a site of Ge in quartz-type GeO₂", "what_changes": "the guest and the charge, and with them at times the shape or the kind of site", "about": "These values are gathered from the members' own records, and the series may have further members that aren't given here. A pair of members is compared in the methods that have both. The methods disagree on it if two put it in opposite orders, each by more than any stated margin, and it's otherwise too close to tell if one is within that margin. Signs are counted likewise. A percentage is null where the mean size is within the margin. Agreement between methods doesn't show that they're right.", "quantities": [{"quantity": "the O 1s shift of any O that is bonded to H, or else of the defect's own O, or else of the one whose bonds it changes most, or if our count of bonds finds none, of the one within 5.5 Å that has the largest initial-state shift, against its own site in the perfect crystal (or, if it's on none, the mean of the sites), in eV", "methods_and_checks": ["Each is a ΔSCF shift in VASP, with a whole core hole, on r²SCAN's structure in a cell of 126 sites, and is positive for a higher binding energy. A small v is a vacancy. This method missed its lab check: r²SCAN's shifts of hosts' atoms were a mean 56% off those measured for the same bonds at surfaces, at interfaces and in films, mostly too large at charged defects and too small at neutral ones, and its shifts of guests were 89% off. That of Si–H in silicon had the wrong sign, and no metal's line was checked."], "members": [{"member": "F_O–Y_Ge(-2)", "note": "The O is on or near a site of its own, 2.1 Å from the nearest part of the defect, and has 1 Ge at 1.70 Å and 1 Y at 2.12 Å.", "r²SCAN": -2.76, "HSE06": -2.84, "PBEsol": -2.66}, {"member": "F_O–Y_Ge(0)", "note": "The O is on or near a site of its own, 2.1 Å from the nearest part of the defect, and has 1 Ge at 1.71 Å and 1 Y at 2.08 Å.", "r²SCAN": -1.57, "HSE06": -1.63, "PBEsol": -1.49}], "agreement": {"margin": 0.1, "all methods": {"on_each_member's_sign": {"agree": 2, "disagree": 0}, "on_each_pair's_order": {"agree": 1, "disagree": 0}}, "HSE06 against r²SCAN": {"on_each_member's_sign": {"agree": 2, "disagree": 0}, "on_each_pair's_order": {"agree": 1, "disagree": 0}, "mean_difference": -0.07, "mean_absolute_difference_as_percent_of_the_mean_size": 3.2, "mean_absolute_difference_in_changes_between_members_as_percent_of_their_mean_size": 1.7}, "PBEsol against r²SCAN": {"on_each_member's_sign": {"agree": 2, "disagree": 0}, "on_each_pair's_order": {"agree": 1, "disagree": 0}, "mean_difference": 0.09, "mean_absolute_difference_as_percent_of_the_mean_size": 4.2, "mean_absolute_difference_in_changes_between_members_as_percent_of_their_mean_size": 1.7}}}]}